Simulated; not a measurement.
{"material": "P-3m1 Sb₂Te(0001) on P-3m1 Ge₂Sb₂Te₅(0001)", "family": "metals on semiconductors and insulators", "design": {"substrate": "Ge2Sb2Te5", "film": "Sb2Te", "fit": 1}, "method": "One abrupt interface between two stoichiometric slabs in vacuum, at 0 K, with the film strained to the substrate. Indices are on the axes of each space group's standard setting. Each crystal was relaxed beforehand in r²SCAN+rVV10 in VASP. The learned potential PET-MAD ranked its faces and endings, and with D3 chose the arrangement, and but for magnetic metals and some other magnets set the film's thinning and inner displacements and each slab's far face, which DFT holds as they are. r²SCAN+rVV10 in our DFT code (PAW, 480 eV, dipole correction) relaxed up to 6 Å on each side of the interface, and the same atoms of each slab alone, for up to three pairs of endings. The values are those of the pair with the highest work of separation less the cost of its two cuts, which is the potential's less what the bare slabs gain in DFT. Band edges are those of the unstrained bulk crystals in HSE06, plus any spin–orbit shift from r²SCAN in VASP, lined up by the atoms' potentials in each slab's middle, and followed to the interface along any field there.", "check_against_measurements": {"summary": "The barriers were compared with published measurements on 249 pairs, whatever face was measured and with a pair's two barriers related by its measured gap, and were 0.45 eV off for electrons and 0.53 for holes (root mean square), with the largest misses on wide gaps. Their differences between two substrates under one metal beat predicting none, though for electrons only narrowly without the gaps of over 5 eV, but those between two metals on one substrate didn't: they were 0.44 eV off against 0.38, though 70% of those measured at 0.2 eV or more had the right sign. The works were compared with those of 62 pairs, mostly from liquid drops on ceramics or glass and then raised by 28% (the median by which the solid metals' calculated surface energies exceed their liquids' measured surface tensions), and were 0.76 J/m² too high on average, most of all on nitrides, SiC and diamond, and their differences were worse than predicting none (1.04 against 0.54 J/m²). The dipole is unchecked. Where two metals' barriers were calculated to differ by 0.65 eV or more, the measured difference was typically a third of that, so a ranking of metals is the calculation's, and may not hold in real contacts. The 25 electron barriers that were calculated at 0.6 eV or less, with 1.5 eV or more for holes, were 0.5 eV too low on average. About a fifth of the library was added after this comparison: most of its magnets, ordered alloys and semimetals, every crystal of over 24 atoms, and those with Pr, Nd or a noble gas. Eleven electron barriers with those metals, seven of them Cr's, were then 0.77 eV off, or 0.43 without Cr on BN, which was 2.2 eV too low. Three more were stopped unfinished.", "properties": {"electron barrier": {"bar": "missed, with an error in a change of substrate of 0.63 eV, against a bar of 0.40 and 1.31 for predicting no change", "least_change_taken_as_resolved": "0.65 eV"}, "hole barrier": {"bar": "missed, with an error in a change of substrate of 0.80 eV, against a bar of 0.40 and 1.71 for predicting no change", "least_change_taken_as_resolved": "0.8 eV"}}, "failed": {"a barrier's change between two metals on one substrate": "an error of 0.44 eV, against a bar of 0.40 and 0.38 for predicting no change", "work of separation": "an error in a change of 1.04 J/m², against a bar of 0.45 and 0.54 for predicting no change"}}, "known_limit": "Against measurements of liquid metals on crystals with a gap, this method's works of separation did worse than predicting no change. They are those of ideal, clean faces, and can be many times the measured ones, above all on diamond, SiC and nitrides.", "warnings": ["Spin–orbit coupling may close or invert Ge₂Sb₂Te₅'s gap, which these edges don't allow for, so they may be out by a few tenths of an eV.", "Ge₂Sb₂Te₅ is a small ordered cell, which stands for a crystal whose mixed atoms are usually disordered. Its gap and band edges may differ from a random one's by a few tenths of an eV.", "Nothing tests how far the two crystals would react in time, or whether this interface could be grown. Other faces, endings or oxygen contents can give very different values."], "caution": "Some of these results are doubtful; see the notes after them.", "substrate": {"formula": "Ge2Sb2Te5", "space_group": "P-3m1", "lattice_lengths_A": [4.243, 4.243, 17.33], "face": "(0001)", "cells_in_the_ending": 1, "outer_planes_before_relaxing": "Te, Sb at 1.7 Å", "on_the_relaxed_bare_face": "each element's outermost atom lies at a depth of 0.0 Å for Te, 1.7 Å for Sb and 5.4 Å for Ge", "hse06_gap_eV": 0.33, "r2scan_rvv10_gap_without_spin_orbit_coupling_eV": 0.37, "spin_orbit_coupling_included": true, "bare_ionisation_energy_eV": 4.68, "bare_electron_affinity_eV": 4.35}, "film": {"formula": "Sb2Te", "space_group": "P-3m1", "lattice_lengths_A": [4.316, 4.316, 17.768], "face": "(0001)", "cells_in_the_ending": 1, "outer_planes_before_relaxing": "Sb, Sb at 1.5 Å", "on_the_relaxed_bare_face": "each element's outermost atom lies at a depth of 0.0 Å for Sb and 8.2 Å for Te", "note": "The lattice lengths are the unstrained crystal's, and the bare levels the strained film's.", "bare_work_function_eV": 4.14}, "fit": "1 cell of Sb₂Te(0001) on 1 of Ge₂Sb₂Te₅(0001), with [1-210] along [11-20], in 15.6 Å² and 27 atoms; the film is strained by −1.7% and −1.7% in the plane and +2.8% along its normal", "values": {"electron_barrier_eV": -0.09, "hole_barrier_eV": 0.42, "work_of_separation_J_per_m2": 0.39, "shortest_distance_across_A": 3.57, "interface_dipole_eV": -0.12}, "standard_errors": {"electron_barrier_eV": 0.2, "hole_barrier_eV": 0.2, "interface_dipole_eV": 0.2}, "definitions": {"electron_barrier_eV": "The substrate's conduction edge less the Fermi level.", "hole_barrier_eV": "The Fermi level less the substrate's valence edge.", "work_of_separation_J_per_m2": "The energy to part the interface into two relaxed slabs, with the film still strained.", "shortest_distance_across_A": "The shortest distance between an atom of the substrate and one of the film.", "interface_dipole_eV": "How far joining raises the film's levels against the substrate's, from where a common vacuum level puts them.", "standard_errors": "Rough allowances for tied endings, a field in a slab, charge in r²SCAN's bands or a semimetal's gap on the k-mesh. They aren't statistical, and leave out the method's own error."}, "search": ["the learned potential PET-MAD, with D3's dispersion, relaxed 32 placings of 2 pairs of endings, and has a work of separation of 0.44 J/m² for this one", "Ge₂Sb₂Te₅ ends, before relaxing and in one cell of its face, in Te, Sb at 1.7 Å", "Sb₂Te ends, before relaxing and in one cell of its face, in Sb, Sb at 1.5 Å"], "other_endings": ["in the same DFT with Sb₂Te ending in Te, Sb at 1.7 Å, which ranks 0.06 J/m² behind: electron barrier −0.08 eV, hole barrier 0.41 eV, dipole −0.10 eV and work of separation 0.34 J/m², with a bare work function of 4.17 eV for Sb₂Te and Te–Te nearest across (its joined cell's furthest atom, of Te, moved 0.03 Å; less sure, for charge in r²SCAN's own bands and a negative barrier)"], "bonding": "shortest distance across 3.57 Å (Sb–Te, the film's atom first); contacts within 1.17 times their covalent radii and 0.7 Å of both atoms' shortest: none", "structure": {"cell_A": [[4.243, 0.0, 0.0], [-2.122, 3.675, 0.0], [0.0, 0.0, 64.0]], "symbols": "Te Sb Te Ge Te Ge Te Sb Te Te Sb Te Ge Te Ge Te Sb Te Te Sb Te Sb Te Sb Sb Sb Sb", "substrate_atoms": 18, "positions_from_the_learned_potential_A": [[2.12, 1.23, 7.17], [0.01, 0.0, 8.87], [0.0, 2.45, 10.89], [2.12, 1.22, 12.55], [0.0, 0.0, 14.27], [0.0, 2.45, 15.98], [2.12, 1.22, 17.64], [0.0, 0.0, 19.67], [0.0, 2.45, 21.38], [2.12, 1.22, 24.49], [0.0, 0.0, 26.19], [0.0, 2.45, 28.22], [2.12, 1.22, 29.88], [0.0, 0.0, 31.6], [0.0, 2.45, 33.32], [2.12, 1.23, 34.99], [2.12, 3.67, 36.98], [-0.0, 2.45, 38.7], [-0.02, 2.45, 56.83], [4.23, 0.01, 55.12], [2.11, 1.23, 53.13], [-0.01, 2.45, 51.17], [2.11, 3.67, 49.44], [2.11, 1.22, 46.78], [-0.02, 2.45, 45.23], [4.23, 0.0, 42.9], [2.11, 1.22, 41.35]], "relaxed_positions_A": [[2.12, 1.23, 7.17], [0.01, 0.0, 8.87], [0.0, 2.45, 10.89], [2.12, 1.22, 12.55], [0.0, 0.0, 14.27], [0.0, 2.45, 15.98], [2.12, 1.22, 17.64], [0.0, 0.0, 19.67], [0.0, 2.45, 21.38], [2.12, 1.22, 24.49], [0.0, 0.0, 26.19], [0.0, 2.45, 28.22], [2.12, 1.22, 29.88], [0.0, 0.0, 31.6], [0.0, 2.45, 33.32], [2.13, 1.22, 34.98], [2.1, 3.68, 36.98], [0.0, 2.45, 38.71], [0.02, 2.43, 56.88], [4.26, -0.01, 55.16], [2.14, 1.21, 53.17], [0.02, 2.43, 51.21], [2.14, 3.65, 49.48], [2.14, 1.2, 46.82], [0.01, 2.43, 45.27], [4.22, 0.01, 42.89], [2.09, 1.24, 41.34]], "largest_force_eV_per_A": 0.029}, "notes_on_the_results": {"warnings": ["The Fermi level has reached r²SCAN's own conduction band, whose carriers hold it back, so the barriers are less sure. The edges are read just behind the relaxed atoms.", "A negative barrier's size isn't reliable, since the edges were corrected after the charge had settled, and the k-mesh misses the band's extremum. It means that there is little or no barrier, and that the other is about the gap.", "Sb₂Te has few states at its Fermi level, which its faces, strain or doping can therefore move, and it's calculated without spin–orbit coupling. On this k-mesh its slab shows a gap of 0.15 eV, within which that level is unsure, and the standard errors allow half of it."]}, "run_times": ["structure search with the learned potential PET-MAD and D3 (27 atoms): 95 s on 16 vCPUs (AMD EPYC).", "r²SCAN+rVV10 potentials and edges of a bulk crystal in our DFT code (9 atoms): 9 s on 16 vCPUs (AMD EPYC).", "HSE06 band edges of a bulk crystal in our DFT code (9 atoms): 17 s on 16 vCPUs (AMD EPYC).", "r²SCAN+rVV10 relaxation of a slab in our DFT code, 5 runs (9 to 27 atoms): 20 to 47 s each on 16 vCPUs (AMD EPYC, Intel Xeon).", "r²SCAN+rVV10 single point of a slab in our DFT code, 5 runs (9 to 27 atoms): 33 to 184 s each on 16 vCPUs (AMD EPYC)."]}